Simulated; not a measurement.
{"formula": "Fr2NaScAt6", "space_group": "Fm-3m", "property": "relaxed structure and formation energy", "method": {"name": "r²SCAN+rVV10", "program": "our DFT code", "known_error": "On compounds with a large volume per atom in our tests, it missed measured formation enthalpies by 0.06 eV per atom and volumes by 1.7% on average."}, "notes": ["A learned potential took the relaxation's first steps, and DFT finished it. No distortion of lower symmetry was looked for, except any that an order of spins or orbitals brings, so the crystal may be unstable against one.", "The values with spin–orbit coupling rest on a further run, with no atom moved. All the others leave it out. In our tests on six compounds, our DFT code and VASP differed by 0.01 eV per atom on average in the coupling's effect on the formation energy.", "The hull is built from a list of measured and predicted phases of these elements, in the same method. Most of those were relaxed by a learned potential and then loosely by DFT, which in a few left the potential's cell as it was.", "Our list of phases has no other structure of this formula, so none was compared.", "Nearly all the compounds of At and Fr from which the hull is built are copies of like elements' compounds, so a missing competing phase is likelier than usual.", "Spin–orbit coupling, left out unless a result names it, is strong in At. In our r²SCAN tests it raised four astatides' formation energies by 0.2 eV per At atom, lowered KAtF₄'s by as much, and narrowed the astatides' gaps by up to 0.9 eV.", "Astatine and francium have no stable isotopes, so this crystal is radioactive.", "The gap in r²SCAN+rVV10 is typically 20 to 30% too narrow, by our tests.", "With spin–orbit coupling a gap in r²SCAN+rVV10 is usually too narrow, so it needn't be nearer the real one than the gap without."], "structure": {"cell": {"a": 12.242}, "sites": [["Fr", "8c", 0.25, 0.25, 0.25], ["Na", "4a", 0, 0, 0], ["Sc", "4b", 0.5, 0.5, 0.5], ["At", "24e", 0.2578, 0, 0]], "relaxed_in": "r²SCAN+rVV10", "before_relaxation": {"source": "a guess, made by putting other elements into another crystal's structure, with its cell estimated from like compounds, by learned potentials and a fit to DFT's volumes", "space_group": "Fm-3m", "cell": {"a": 12.419}, "sites": [["Fr", "8c", 0.25, 0.25, 0.25], ["Na", "4a", 0, 0, 0], ["Sc", "4b", 0.5, 0.5, 0.5], ["At", "24e", 0.2587, 0, 0]]}}, "values": {"formation_energy_eV_per_atom": -1.342, "energy_above_hull_meV_per_atom": 24, "band_gap_eV": 2.19, "gap_is_direct": false, "least_direct_gap_eV": 2.22, "density_g_per_cm3": 6.42, "volume_Å3_per_atom": 45.87, "magnetic_order": "none", "formation_energy_with_spin_orbit_eV_per_atom": -1.222, "band_gap_with_spin_orbit_eV": 1.71, "least_direct_gap_with_spin_orbit_eV": 1.73, "dimensions_of_bonding": 3, "is_polar": false, "nearest_neighbours_Å": {"Sc–At": 2.97, "Na–At": 3.16, "Fr–At": 4.33}, "neighbours": {"Fr": "12 At at 4.33 Å [FrAt₁₂ cuboctahedron]", "Na": "6 At at 3.16 Å [NaAt₆ octahedron]", "Sc": "6 At at 2.97 Å [ScAt₆ octahedron]", "At": "1 Sc at 2.97 Å, 1 Na at 3.16 Å and 4 Fr at 4.33 Å"}, "lowest_mixture_of_other_formulas": [{"formula": "Fr3Sc2At9", "space_group": "P6_3/mmc", "share_of_atoms": 0.7, "formation_energy_eV_per_atom": -1.368, "structure_is_by_analogy": true}, {"formula": "NaAt", "space_group": "Fm-3m", "share_of_atoms": 0.2, "formation_energy_eV_per_atom": -1.26, "structure_is_by_analogy": true}, {"formula": "FrAt", "space_group": "Pm-3m", "share_of_atoms": 0.1, "formation_energy_eV_per_atom": -1.557, "structure_is_by_analogy": true}], "energy_above_that_mixture_meV_per_atom": 24}, "notes_on_the_results": {"notes": ["The formation energy is relative to bcc Fr (a calculated form, as the solid has never been made), bcc Na, hcp Sc (ferromagnetic in r²SCAN+rVV10, unlike the real metal; the moments lower that metal by about 40 meV per Sc atom) and solid At₂ (a calculated form, as the solid has never been made).", "The relaxed crystal is itself among the listed phases, one built by analogy with a form of Cs₂NaScI₆.", "No moments survive from a start with parallel spins.", "The band gap is indirect, from Γ to X. The least direct gap lies at X."]}, "run_times": {"relaxation_and_ground_state": ["The learned potential PET-MAD, first guess at the structure, which DFT may not use (10 atoms): 9 s on 4 vCPUs (Intel Xeon).", "Our DFT code, r²SCAN+rVV10 single point, 2 runs (10 atoms): 12 s (16 k-points) and 32 s (3×3×3 k-mesh, spin-polarised) on 4 vCPUs (AMD EPYC).", "Our DFT code, r²SCAN+rVV10 relaxation (10 atoms, 3×3×3 k-mesh, 15 steps): 2.8 min on 4 vCPUs (AMD EPYC).", "Our DFT code, r²SCAN+rVV10 relaxation (10 atoms, 5×5×5 k-mesh, 2 steps): 24 s on 16 vCPUs (Intel Xeon).", "Our DFT code, r²SCAN+rVV10 single point with band energies, 2 runs (10 atoms, 3×3×3 k-mesh): 16 s (bands at 11 k-points) and 21 s (bands at 22 k-points) on 4 vCPUs (AMD EPYC).", "Our DFT code, r²SCAN+rVV10+SOC single point with band energies, 2 runs (10 atoms, 16 k-points): 71 s (bands at 8 k-points) and 1.9 min (with a search for the band edges over many further k-points) on 16 vCPUs.", "Together these used 74 vCPU-minutes."]}}